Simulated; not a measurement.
{"property": "segregation of a dopant, solute or vacancy to a planar fault", "host": "Ir", "host_structure": "fcc", "fault": "coherent twin boundary on (1 1 1)", "guest": "a vacancy of Ir", "series": ["Guests on sites of Ir at the coherent twin boundary on (1 1 1) in fcc Ir"], "definition": "A segregation energy is that of the cell with the guest at a site, less that with it at the reference, 8.9 Å from the fault's middle. A negative one means that the fault binds the guest.", "method": "r²SCAN, with plane waves and PAW, in a fixed periodic cell of 192 sites, in which the faults lie 18 Å apart and the guest 9.4 Å from its images. The learned potential PET-MAD, which knows no charge, relaxed 15 starts, with the guest or its neighbours pushed off each site. r²SCAN relaxed every atom, from each ideal site, keeping each start's symmetry. The plane waves faded out smoothly about a cutoff of 570 eV, with Gaussian smearing of 0.2 eV, and energies are taken to zero width. It was relaxed on 4×4×1 k-points, and its energy is on 7×7×2. The DFT code's search for lower electronic states ran on each final structure, on the coarser mesh, and included magnetic ones. PBEsol and RPBE repeated the main sites as single points on r²SCAN's structures, at 330 and 330 eV. The structures were scaled by 0.996 for PBEsol and 1.011 for RPBE, which brings the pure host to that functional's own volume. There is no spin–orbit coupling, and no vibration or temperature. Neighbours are listed out to 3.32 Å, or to 1.22 times the nearest one's distance if that is more.", "known_errors": "These segregation energies haven't been checked against measurements. Wider or longer cells, or denser k-meshes, moved the energies of ten substitutional solutes in nonmagnetic elemental metals by 0.005 eV (5%) on average, and at most by 0.02. Larger cells weren't tried in compounds. A search with three times the starts and no symmetry changed one of 13 cases drawn at random, none of them an interstitial, by over 0.01 eV. That was Ni in TiN, by 0.06, which can leave its site in several directions. A metal's expansion is an estimate, corrected by the finer mesh's stress and a guessed stiffness, and can differ by 0.05 Å from its relaxed structure's.", "segregation_energy_on_the_site_nearest_the_fault's_middle_eV": {"r2SCAN": -0.242, "PBEsol": -0.251, "RPBE": -0.224}, "agreement": "The methods agree on the sign. They span 0.027, or 11% of their mean size.", "sites": [{"height_ang": 0.0, "segregation_energy_eV": {"r2SCAN": -0.242, "PBEsol": -0.251, "RPBE": -0.224}, "r2SCAN": {"without_the_guest": {"stacking": "hexagonal", "neighbours_ang": "6 Ir at 2.719, 6 Ir at 2.727", "bader_charge_e": -0.02}, "neighbours_ang": "6 Ir at 2.678, 6 Ir at 2.686", "segregation_on_the_coarser_mesh_eV": -0.245}}, {"height_ang": -2.23, "segregation_energy_eV": {"r2SCAN": -0.146, "PBEsol": -0.122, "RPBE": -0.118}, "r2SCAN": {"without_the_guest": {"stacking": "cubic", "neighbours_ang": "3 Ir at 2.710, 6 Ir at 2.719, 3 Ir at 2.727", "bader_charge_e": 0.01}, "neighbours_ang": "6 Ir at 2.662, 3 Ir at 2.676, 3 Ir at 2.684", "segregation_on_the_coarser_mesh_eV": -0.159}}, {"height_ang": -4.44, "segregation_energy_eV": {"r2SCAN": 0.03}, "r2SCAN": {"without_the_guest": {"stacking": "cubic", "neighbours_ang": "3 Ir at 2.710, 9 Ir at 2.720", "bader_charge_e": 0.0}, "neighbours_ang": "3 Ir at 2.665, 6 Ir at 2.670, 3 Ir at 2.685", "segregation_on_the_coarser_mesh_eV": 0.023}}, {"height_ang": -6.66, "segregation_energy_eV": {"r2SCAN": 0.023}, "r2SCAN": {"without_the_guest": {"stacking": "cubic", "neighbours_ang": "12 Ir at 2.720", "bader_charge_e": 0.0}, "neighbours_ang": "6 Ir at 2.670, 6 Ir at 2.684", "segregation_on_the_coarser_mesh_eV": 0.021}}, {"height_ang": -8.88, "role": "the reference", "stands_at_eV": 0.0, "r2SCAN": {"without_the_guest": {"stacking": "cubic", "neighbours_ang": "12 Ir at 2.719", "bader_charge_e": 0.0}, "neighbours_ang": "6 Ir at 2.670, 6 Ir at 2.682"}}], "relaxation_volume_at_the_reference_from_the_cell's_pressure_r2SCAN_ang3": -5.3, "clean_fault_r2SCAN": {"energy_mJ_per_m2": 203, "expansion_along_the_normal_ang": 0.0, "volume_for_each_site_ang3": 14.22}, "perfect_crystal_r2SCAN": {"space_group": "Fm-3m (225)", "unstrained_cell_to_which_the_indices_refer": {"a_ang": 3.845, "b_ang": 3.845, "c_ang": 3.845, "alpha": 90.0, "beta": 90.0, "gamma": 90.0}, "bulk_modulus_at_fixed_shape_and_sites_GPa": 377}, "structures_r2SCAN": {"about": "The atoms are those nearest the guest, in Å from it, with z along the fault's normal.", "cell_ang": [[8.157, -4.709, 0.0], [0.0, 9.419, 0.0], [0.0, 0.0, 35.528]], "at_a_height_of_0.0_ang": ["Ir -1.338 0.773 -2.187", "Ir -1.338 0.773 2.187", "Ir 0.000 -1.545 -2.187", "Ir 0.000 -1.545 2.187", "Ir 1.338 0.773 -2.187", "Ir 1.338 0.773 2.187", "Ir 1.340 2.328 0.000", "Ir 2.686 -0.003 0.000", "Ir -1.346 -2.325 0.000", "Ir 1.346 -2.325 0.000", "Ir -2.686 -0.003 0.000", "Ir -1.340 2.328 0.000", "Ir -2.698 -1.558 -2.206", "Ir -2.698 -1.558 2.206", "Ir 2.698 -1.558 -2.206", "Ir 2.698 -1.558 2.206", "Ir 0.000 3.115 -2.206", "Ir 0.000 3.115 2.206", "Ir -1.357 -0.784 -4.425", "Ir -1.357 -0.784 4.425", "Ir 0.000 1.567 -4.425", "Ir 0.000 1.567 4.425", "Ir 1.357 -0.784 -4.425", "Ir 1.357 -0.784 4.425", "Ir -4.072 -2.351 0.000", "Ir 0.000 4.702 0.000", "Ir 4.072 -2.351 0.000", "Ir 4.074 0.789 -2.214", "Ir 4.074 0.789 2.214", "Ir -2.720 3.133 -2.214"], "at_the_reference": ["Ir 1.335 2.312 0.000", "Ir 2.670 0.000 0.000", "Ir -1.335 -2.312 0.000", "Ir 1.335 -2.312 0.000", "Ir -2.670 0.000 0.000", "Ir -1.335 2.312 0.000", "Ir 1.341 0.774 -2.190", "Ir -1.341 -0.774 2.190", "Ir 1.341 -0.774 2.190", "Ir 0.000 -1.548 -2.190", "Ir 0.000 1.548 2.190", "Ir -1.341 0.774 -2.190", "Ir 2.703 1.561 2.198", "Ir -2.703 -1.561 -2.198", "Ir 0.000 -3.122 2.198", "Ir 2.703 -1.561 -2.198", "Ir -2.703 1.561 2.198", "Ir 0.000 3.122 -2.198", "Ir 1.356 0.783 4.434", "Ir -1.356 -0.783 -4.434", "Ir 0.000 -1.566 4.434", "Ir 1.356 -0.783 -4.434", "Ir -1.356 0.783 4.434", "Ir 0.000 1.566 -4.434", "Ir -4.077 -0.790 2.210", "Ir 2.723 3.136 -2.210", "Ir -2.723 -3.136 2.210", "Ir 4.077 0.790 -2.210", "Ir -1.354 -3.926 -2.210", "Ir 2.723 -3.136 2.210"]}, "run_times": ["r²SCAN relaxation of the perfect crystal, in the DFT code (1 atoms): 14 s on 8 vCPUs (AMD EPYC).", "r²SCAN relaxation of a fault, with single points of it and of the perfect crystal, in the DFT code, in which at least one calculation stopped for want of memory (16 atoms): 831 s on 16 vCPUs (AMD EPYC).", "a search of a guest's sites and forms on the learned potential PET-MAD (192 atoms): 67 s on 16 vCPUs (AMD EPYC).", "r²SCAN runs of the wide cell without a guest, in the DFT code (192 atoms): 95 s on 16 vCPUs (AMD EPYC).", "r²SCAN runs of the wide cell without a guest, in the DFT code (192 atoms): 569 s on 32 vCPUs (AMD EPYC).", "r²SCAN relaxation and single point of a guest at one site, in the DFT code, 5 runs (191 atoms): 2,189 to 2,904 s each on 32 vCPUs (AMD EPYC, Intel Xeon).", "PBEsol search for the perfect crystal's volume, in the DFT code (1 atoms): 5 s on 8 vCPUs (AMD EPYC).", "PBEsol single points on r²SCAN's structures, in the DFT code, 3 runs (191 atoms): 968 to 1,390 s each on 16 vCPUs (AMD EPYC).", "RPBE search for the perfect crystal's volume, in the DFT code (1 atoms): 4 s on 8 vCPUs (AMD EPYC).", "RPBE single points on r²SCAN's structures, in the DFT code, 3 runs (191 atoms): 1,368 to 1,756 s each on 16 vCPUs (AMD EPYC, Intel Xeon)."]}